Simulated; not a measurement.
{"formula": "La2GaSbO7", "space_group": "Imma", "property": "band gap", "method": {"name": "HSE06, without phonons or spin–orbit coupling, but for the values that name the coupling", "program": "dft", "known_error": "In our tests on 31 oxides and halides of Zn, Cd, Ga, In, Ge, Sn or Sb, HSE06's gap was nearly always narrower than the measured one, by 0.55 eV on average."}, "notes": ["The change that spin–orbit coupling makes to the gap is from HSE06 made self-consistent with it."], "values": {"band_gap_eV": 3.94, "gap_type": "direct", "valence_top_at": "Γ", "conduction_bottom_at": "Γ", "least_direct_gap_eV": 3.94, "band_gap_with_spin_orbit_eV": 3.94, "least_direct_gap_with_spin_orbit_eV": 3.94}, "structure": {"cell": {"a": 7.402, "b": 7.509, "c": 10.539}, "sites": [["La", "4a", 0, 0, 0], ["La", "4c", 0.25, 0.25, 0.25], ["Ga", "4d", 0.25, 0.25, 0.75], ["Sb", "4b", 0, 0, 0.5], ["O", "4e", 0, 0.25, 0.1258], ["O", "4e", 0, 0.25, 0.4267], ["O", "4e", 0, 0.25, 0.8265], ["O", "16j", 0.1969, 0.045, 0.6244]], "relaxed_in": "r²SCAN", "starting_structure": "a guess, made by putting other elements into another crystal's structure, and relaxing or resizing it with learned potentials"}, "ground_state": {"method": "r²SCAN", "program": "dft", "energy_above_hull_meV_per_atom": 22, "band_gap_eV": 2.96, "band_gap_with_spin_orbit_eV": 2.96, "magnetic_order": "none"}, "run_times": {"this_property": ["HSE06 single point with band energies, 2 runs (22 atoms): 22 s (16 k-points, bands at 1 k-point) and 47 s (3×3×3 k-mesh, bands at 6 k-points) on 16 vCPUs (AMD EPYC).", "HSE06+SOC single point with band energies (22 atoms, 16 k-points, bands at 1 k-point): 1.7 min on 32 vCPUs (AMD EPYC).", "Together these used 74 vCPU-minutes."]}}